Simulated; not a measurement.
{"material": "P4₂/mnm RuO₂(100) on Fd-3m Bi₂Sn₂O₇(110)", "family": "metals on semiconductors and insulators", "design": {"substrate": "Bi2Sn2O7", "film": "RuO2", "fit": 1}, "method": "One abrupt interface between two stoichiometric slabs in vacuum, at 0 K, with the film strained to the substrate. Indices are on the axes of each space group's standard setting. Each crystal was relaxed beforehand in r²SCAN+rVV10 in VASP. The learned potential PET-MAD ranked its faces and endings, and with D3 chose the arrangement, and but for magnetic metals and some other magnets set the film's thinning and inner displacements and each slab's far face, which DFT holds as they are. r²SCAN+rVV10 in our DFT code (PAW, 480 eV, dipole correction) relaxed up to 6 Å on each side of the interface, and the same atoms of each slab alone, for up to three pairs of endings. The values are those of the pair with the highest work of separation less the cost of its two cuts, which is the potential's less what the bare slabs gain in DFT. Band edges are those of the unstrained bulk crystals in HSE06, plus any spin–orbit shift from r²SCAN in VASP, lined up by the atoms' potentials in each slab's middle, and followed to the interface along any field there.", "check_against_measurements": {"summary": "The barriers were compared with published measurements on 249 pairs, whatever face was measured and with a pair's two barriers related by its measured gap, and were 0.45 eV off for electrons and 0.53 for holes (root mean square), with the largest misses on wide gaps. Their differences between two substrates under one metal beat predicting none, though for electrons only narrowly without the gaps of over 5 eV, but those between two metals on one substrate didn't: they were 0.44 eV off against 0.38, though 70% of those measured at 0.2 eV or more had the right sign. The works were compared with those of 62 pairs, mostly from liquid drops on ceramics or glass and then raised by 28% (the median by which the solid metals' calculated surface energies exceed their liquids' measured surface tensions), and were 0.76 J/m² too high on average, most of all on nitrides, SiC and diamond, and their differences were worse than predicting none (1.04 against 0.54 J/m²). The dipole is unchecked. Where two metals' barriers were calculated to differ by 0.65 eV or more, the measured difference was typically a third of that, so a ranking of metals is the calculation's, and may not hold in real contacts. The 25 electron barriers that were calculated at 0.6 eV or less, with 1.5 eV or more for holes, were 0.5 eV too low on average. About a fifth of the library was added after this comparison: most of its magnets, ordered alloys and semimetals, every crystal of over 24 atoms, and those with Pr, Nd or a noble gas. Eleven electron barriers with those metals, seven of them Cr's, were then 0.77 eV off, or 0.43 without Cr on BN, which was 2.2 eV too low. Three more were stopped unfinished.", "properties": {"electron barrier": {"bar": "missed, with an error in a change of substrate of 0.63 eV, against a bar of 0.40 and 1.31 for predicting no change", "least_change_taken_as_resolved": "0.65 eV"}, "hole barrier": {"bar": "missed, with an error in a change of substrate of 0.80 eV, against a bar of 0.40 and 1.71 for predicting no change", "least_change_taken_as_resolved": "0.8 eV"}}, "failed": {"a barrier's change between two metals on one substrate": "an error of 0.44 eV, against a bar of 0.40 and 0.38 for predicting no change", "work of separation": "an error in a change of 1.04 J/m², against a bar of 0.45 and 0.54 for predicting no change"}}, "warnings": ["Nothing tests how far the two crystals would react in time, or whether this interface could be grown. Other faces, endings or oxygen contents can give very different values."], "caution": "Some of these results are doubtful; see the notes after them.", "substrate": {"formula": "Bi2Sn2O7", "space_group": "Fd-3m", "lattice_lengths_A": [10.61, 10.61, 10.61], "face": "(110)", "cells_in_the_ending": 1, "outer_planes_before_relaxing": "O₂, BiSn at 0.3 Å, O₂ at 0.7 Å, Bi₂Sn₂O₆ at 2.2 Å (the cut goes through a plane of O₄, and leaves it partly filled, with O₂)", "on_the_relaxed_bare_face": "each element's outermost atom lies at a depth of 0.0 Å for O, 0.4 Å for Bi and 0.6 Å for Sn", "r2scan_rvv10_gap_without_spin_orbit_coupling_eV": 3.09, "spin_orbit_coupling_included": true, "bare_ionisation_energy_eV": 7.22}, "film": {"formula": "RuO2", "space_group": "P4_2/mnm", "lattice_lengths_A": [4.469, 4.469, 3.11], "face": "(100)", "cells_in_the_ending": 1, "outer_planes_before_relaxing": "O, Ru at 0.9 Å, O at 1.7 Å, O at 2.2 Å", "on_the_relaxed_bare_face": "each element's outermost atom lies at a depth of 0.0 Å for O and 1.0 Å for Ru", "note": "The lattice lengths are the unstrained crystal's, and the bare levels the strained film's.", "bare_work_function_eV": 5.81}, "fit": "6 cells of RuO₂(100) on 1 of Bi₂Sn₂O₇(110), with [01-2] along [1-10], in 79.6 Å² and 218 atoms; the film is strained by −1.5% and −3.1% in the plane and +2.9% along its normal", "values": {"hole_barrier_eV": 2.14, "work_of_separation_J_per_m2": 0.88, "shortest_distance_across_A": 1.98, "interface_dipole_eV": 0.73}, "standard_errors": {}, "definitions": {"hole_barrier_eV": "The Fermi level less the substrate's valence edge.", "work_of_separation_J_per_m2": "The energy to part the interface into two relaxed slabs, with the film still strained.", "shortest_distance_across_A": "The shortest distance between an atom of the substrate and one of the film.", "interface_dipole_eV": "How far joining raises the film's levels against the substrate's, from where a common vacuum level puts them."}, "search": ["the learned potential PET-MAD, with D3's dispersion, relaxed 32 placings, and has a work of separation of 0.83 J/m² for this one", "Bi₂Sn₂O₇ ends, before relaxing and in one cell of its face, in O₂, BiSn at 0.3 Å, O₂ at 0.7 Å, Bi₂Sn₂O₆ at 2.2 Å (the cut goes through a plane of O₄, and leaves it partly filled, with O₂)", "RuO₂ ends, before relaxing and in one cell of its face, in O, Ru at 0.9 Å, O at 1.7 Å, O at 2.2 Å"], "bonding": "shortest distance across 1.98 Å (Ru–O, the film's atom first); contacts within 1.17 times their covalent radii and 0.7 Å of both atoms' shortest: Ru–O 2.5 per nm² at 1.98–2.11 Å, O–Sn 1.3 per nm² at 2.05 Å, O–Bi 1.3 per nm² at 2.48 Å", "structure": {"cell_A": [[7.503, 0.0, 0.0], [0.0, 10.61, 0.0], [0.0, 0.0, 48.0]], "symbols": "O O Bi Sn O O Bi Bi Sn Sn O O O O O O O O O O Bi Bi Sn Sn O O O O Bi Bi Sn Sn O O O O O O O O O O Bi Bi Sn Sn O O O O Bi Bi Sn Sn O O O O O O O O O O Bi Bi Sn Sn O O O O Bi Bi Sn Sn O O O O O O O O O O Bi Bi Sn Sn O O O O Bi Bi Sn Sn O O O O O O O O Bi Sn O O O Ru O O Ru O O Ru O O Ru O O Ru O O Ru O O Ru O O Ru O O Ru O O Ru O O Ru O O Ru O O Ru O O Ru O O Ru O O Ru O O Ru O O Ru O O Ru O O Ru O O Ru O O Ru O O Ru O O Ru O O Ru O O Ru O O Ru O O Ru O O Ru O O Ru O O Ru O O Ru O O Ru O O Ru O O Ru O O Ru O", "substrate_atoms": 110, "positions_from_the_learned_potential_A": [[5.67, 8.4, 6.88], [1.16, 7.92, 6.81], [3.98, 9.72, 7.19], [7.35, 9.35, 7.36], [1.33, 0.12, 7.56], [5.92, 0.25, 7.62], [1.62, 6.99, 8.63], [5.4, 6.33, 9.31], [1.73, 1.24, 9.16], [5.66, 1.37, 9.27], [3.43, 8.52, 8.87], [7.38, 5.56, 9.23], [7.47, 2.26, 9.18], [3.71, 0.93, 8.75], [0.13, 8.5, 9.19], [4.08, 4.67, 9.08], [1.6, 10.59, 10.73], [2.17, 2.69, 10.56], [5.25, 2.57, 10.81], [5.96, 10.57, 10.67], [0.25, 4.08, 10.9], [3.64, 9.12, 11.1], [7.49, 9.26, 11.08], [3.76, 3.96, 10.97], [5.96, 7.95, 11.39], [5.23, 5.38, 11.35], [2.2, 5.23, 11.41], [1.6, 8.02, 11.42], [5.63, 1.33, 12.91], [1.88, 1.33, 12.91], [5.63, 6.63, 12.91], [1.88, 6.63, 12.91], [0.0, 2.65, 12.91], [3.75, 0.0, 12.91], [3.75, 7.49, 12.91], [0.0, 5.77, 12.91], [3.75, 3.12, 12.91], [0.0, 10.15, 12.91], [5.3, 5.31, 14.45], [5.95, 7.96, 14.45], [1.55, 7.96, 14.45], [2.2, 5.31, 14.45], [3.75, 9.28, 14.78], [0.0, 3.98, 14.78], [3.75, 3.98, 14.78], [0.0, 9.28, 14.78], [2.2, 2.65, 15.11], [1.55, 0.0, 15.11], [5.95, 0.0, 15.11], [5.3, 2.65, 15.11], [1.88, 6.63, 16.66], [5.63, 6.63, 16.66], [1.88, 1.33, 16.66], [5.63, 1.33, 16.66], [3.75, 7.96, 16.66], [0.0, 5.31, 16.66], [0.0, 2.19, 16.66], [3.75, 0.46, 16.66], [0.0, 8.42, 16.66], [3.75, 4.84, 16.66], [1.55, 0.0, 18.21], [2.2, 2.65, 18.21], [5.3, 2.65, 18.21], [5.95, 0.0, 18.21], [0.0, 3.98, 18.53], [3.75, 9.28, 18.53], [0.0, 9.28, 18.53], [3.75, 3.98, 18.53], [5.95, 7.96, 18.86], [5.3, 5.31, 18.86], [2.2, 5.31, 18.86], [1.55, 7.96, 18.86], [5.83, 1.12, 20.31], [2.06, 1.55, 20.45], [5.65, 6.61, 20.4], [1.84, 6.63, 20.39], [0.13, 2.58, 20.43], [3.96, 10.4, 20.53], [3.75, 7.47, 20.47], [7.5, 5.76, 20.4], [3.67, 3.23, 20.46], [7.35, 10.09, 20.41], [5.34, 5.25, 21.92], [5.92, 8.0, 21.92], [1.49, 7.94, 21.95], [2.26, 5.43, 22.01], [3.93, 9.04, 22.21], [7.25, 4.08, 22.45], [3.76, 4.04, 22.39], [0.0, 9.26, 22.31], [2.27, 2.64, 22.54], [1.52, 0.01, 22.49], [5.92, 10.6, 22.6], [5.35, 2.82, 22.85], [2.08, 6.39, 24.01], [5.9, 6.88, 24.87], [1.84, 1.32, 23.96], [5.75, 1.3, 24.12], [4.1, 8.4, 24.73], [0.1, 5.53, 24.11], [0.05, 2.24, 24.18], [3.78, 1.01, 24.54], [7.33, 8.46, 24.26], [3.48, 4.83, 24.25], [1.62, 10.52, 25.34], [6.04, 0.05, 25.62], [3.69, 9.87, 26.17], [0.1, 9.44, 26.06], [6.78, 7.64, 26.71], [1.8, 8.9, 27.19], [7.1, 6.93, 41.19], [1.19, 7.33, 40.26], [0.5, 5.66, 39.41], [0.49, 8.32, 38.82], [6.23, 8.16, 37.95], [1.98, 6.21, 37.06], [6.98, 7.09, 36.52], [1.22, 7.28, 35.64], [0.44, 5.75, 34.71], [0.44, 8.39, 34.26], [6.21, 8.17, 33.34], [1.96, 6.24, 32.45], [6.95, 7.11, 31.9], [1.2, 7.3, 31.01], [0.45, 5.7, 30.11], [0.47, 8.32, 29.54], [6.18, 8.2, 28.62], [2.09, 5.97, 27.72], [7.1, 1.62, 41.19], [1.19, 2.03, 40.26], [0.5, 0.35, 39.41], [0.49, 3.02, 38.82], [6.23, 2.85, 37.95], [1.98, 0.91, 37.06], [6.98, 1.79, 36.52], [1.22, 1.98, 35.64], [0.44, 0.44, 34.71], [0.44, 3.09, 34.26], [6.22, 2.88, 33.33], [1.98, 0.92, 32.47], [6.98, 1.78, 31.93], [1.21, 1.97, 31.04], [0.54, 0.34, 30.22], [0.45, 3.02, 29.6], [6.13, 2.87, 28.73], [2.08, 0.93, 27.99], [2.1, 8.7, 41.19], [3.69, 9.1, 40.26], [3.0, 7.42, 39.41], [2.99, 10.09, 38.82], [1.23, 9.92, 37.95], [4.48, 7.98, 37.06], [1.98, 8.86, 36.52], [3.72, 9.05, 35.64], [2.94, 7.51, 34.71], [2.94, 10.16, 34.26], [1.22, 9.95, 33.34], [4.47, 7.99, 32.47], [1.98, 8.89, 31.9], [3.76, 9.06, 31.02], [2.95, 7.48, 30.15], [3.09, 10.15, 29.58], [1.31, 9.95, 28.75], [4.43, 7.93, 27.81], [2.1, 3.39, 41.19], [3.69, 3.8, 40.26], [3.0, 2.12, 39.41], [2.99, 4.79, 38.82], [1.23, 4.62, 37.95], [4.48, 2.68, 37.06], [1.98, 3.56, 36.52], [3.72, 3.75, 35.64], [2.94, 2.21, 34.71], [2.94, 4.86, 34.26], [1.2, 4.66, 33.33], [4.47, 2.7, 32.46], [1.96, 3.58, 31.92], [3.71, 3.77, 31.05], [2.98, 2.17, 30.22], [2.96, 4.79, 29.59], [1.16, 4.66, 28.72], [4.56, 2.55, 27.63], [4.6, 10.46, 41.19], [6.19, 0.26, 40.26], [5.5, 9.19, 39.41], [5.49, 1.25, 38.82], [3.73, 1.08, 37.95], [6.98, 9.75, 37.06], [4.48, 0.02, 36.52], [6.22, 0.21, 35.64], [5.44, 9.28, 34.71], [5.44, 1.32, 34.26], [3.72, 1.11, 33.34], [6.99, 9.74, 32.47], [4.5, 0.02, 31.92], [6.27, 0.16, 31.04], [5.53, 9.16, 30.17], [5.55, 1.22, 29.61], [3.77, 1.27, 28.78], [6.98, 9.94, 27.96], [4.6, 5.16, 41.19], [6.19, 5.57, 40.26], [5.5, 3.89, 39.41], [5.49, 6.56, 38.82], [3.73, 6.39, 37.95], [6.98, 4.44, 37.06], [4.48, 5.33, 36.52], [6.22, 5.52, 35.64], [5.44, 3.98, 34.71], [5.44, 6.63, 34.26], [3.71, 6.42, 33.34], [6.96, 4.46, 32.43], [4.47, 5.37, 31.9], [6.2, 5.53, 30.98], [5.45, 3.92, 30.13], [5.45, 6.54, 29.48], [3.61, 6.47, 28.73], [7.05, 4.23, 27.8]], "relaxed_positions_A": [[5.67, 8.4, 6.88], [1.16, 7.92, 6.81], [3.98, 9.72, 7.19], [7.35, 9.35, 7.36], [1.33, 0.12, 7.56], [5.92, 0.25, 7.62], [1.62, 6.99, 8.63], [5.4, 6.33, 9.31], [1.73, 1.24, 9.16], [5.66, 1.37, 9.27], [3.43, 8.52, 8.87], [7.38, 5.56, 9.23], [7.47, 2.26, 9.18], [3.71, 0.93, 8.75], [0.13, 8.5, 9.19], [4.08, 4.67, 9.08], [1.6, 10.59, 10.73], [2.17, 2.69, 10.56], [5.25, 2.57, 10.81], [5.96, 10.57, 10.67], [0.25, 4.08, 10.9], [3.64, 9.12, 11.1], [7.49, 9.26, 11.08], [3.76, 3.96, 10.97], [5.96, 7.95, 11.39], [5.23, 5.38, 11.35], [2.2, 5.23, 11.41], [1.6, 8.02, 11.42], [5.63, 1.33, 12.91], [1.88, 1.33, 12.91], [5.63, 6.63, 12.91], [1.88, 6.63, 12.91], [0.0, 2.65, 12.91], [3.75, 0.0, 12.91], [3.75, 7.49, 12.91], [0.0, 5.77, 12.91], [3.75, 3.12, 12.91], [0.0, 10.15, 12.91], [5.3, 5.31, 14.45], [5.95, 7.96, 14.45], [1.55, 7.96, 14.45], [2.2, 5.31, 14.45], [3.75, 9.28, 14.78], [0.0, 3.98, 14.78], [3.75, 3.98, 14.78], [0.0, 9.28, 14.78], [2.2, 2.65, 15.11], [1.55, 0.0, 15.11], [5.95, 0.0, 15.11], [5.3, 2.65, 15.11], [1.88, 6.63, 16.66], [5.63, 6.63, 16.66], [1.88, 1.33, 16.66], [5.63, 1.33, 16.66], [3.75, 7.96, 16.66], [0.0, 5.31, 16.66], [0.0, 2.19, 16.66], [3.75, 0.46, 16.66], [0.0, 8.42, 16.66], [3.75, 4.84, 16.66], [1.55, 0.0, 18.21], [2.2, 2.65, 18.21], [5.3, 2.65, 18.21], [5.95, 0.0, 18.21], [0.0, 3.98, 18.53], [3.75, 9.28, 18.53], [0.0, 9.28, 18.53], [3.75, 3.98, 18.53], [5.95, 7.96, 18.86], [5.3, 5.31, 18.86], [2.2, 5.31, 18.86], [1.55, 7.96, 18.86], [5.83, 1.12, 20.34], [2.05, 1.54, 20.47], [5.65, 6.6, 20.4], [1.84, 6.63, 20.4], [0.12, 2.57, 20.42], [3.94, 10.4, 20.52], [3.75, 7.46, 20.45], [7.5, 5.77, 20.38], [3.67, 3.24, 20.46], [7.35, 10.09, 20.4], [5.33, 5.26, 21.92], [5.91, 8.02, 21.87], [1.49, 7.97, 21.92], [2.28, 5.45, 22.02], [3.91, 9.03, 22.2], [7.25, 4.06, 22.48], [3.76, 4.04, 22.39], [-0.0, 9.26, 22.3], [2.26, 2.64, 22.53], [1.5, 0.05, 22.45], [5.93, 10.62, 22.57], [5.36, 2.83, 22.86], [2.07, 6.34, 24.06], [5.9, 6.84, 24.9], [1.85, 1.31, 23.96], [5.74, 1.3, 24.12], [4.09, 8.32, 24.69], [0.11, 5.46, 24.15], [0.06, 2.22, 24.17], [3.78, 1.04, 24.52], [7.3, 8.41, 24.22], [3.47, 4.78, 24.26], [1.64, 10.41, 25.23], [6.06, 0.02, 25.57], [3.66, 9.75, 26.19], [0.1, 9.41, 26.02], [6.81, 7.6, 26.69], [1.81, 8.88, 27.16], [7.12, 6.94, 41.12], [1.21, 7.35, 40.18], [0.52, 5.67, 39.33], [0.51, 8.34, 38.75], [6.26, 8.17, 37.88], [2.01, 6.23, 36.98], [7.0, 7.11, 36.45], [1.24, 7.3, 35.56], [0.46, 5.76, 34.63], [0.46, 8.41, 34.19], [6.23, 8.21, 33.27], [1.98, 6.27, 32.37], [6.97, 7.15, 31.82], [1.22, 7.32, 30.94], [0.48, 5.72, 30.05], [0.48, 8.34, 29.48], [6.19, 8.21, 28.61], [2.15, 5.97, 27.6], [7.12, 1.64, 41.12], [1.21, 2.05, 40.18], [0.52, 0.37, 39.33], [0.51, 3.04, 38.75], [6.26, 2.87, 37.88], [2.01, 0.92, 36.98], [7.0, 1.81, 36.45], [1.24, 2.0, 35.56], [0.46, 0.46, 34.63], [0.46, 3.11, 34.19], [6.23, 2.91, 33.27], [1.99, 0.95, 32.4], [6.99, 1.83, 31.85], [1.24, 2.0, 30.98], [0.54, 0.37, 30.15], [0.51, 3.04, 29.51], [6.22, 2.94, 28.65], [2.07, 0.92, 27.84], [2.12, 8.71, 41.12], [3.71, 9.12, 40.18], [3.02, 7.44, 39.33], [3.01, 10.11, 38.75], [1.25, 9.94, 37.88], [4.51, 8.0, 36.98], [2.0, 8.88, 36.45], [3.74, 9.07, 35.56], [2.96, 7.53, 34.63], [2.96, 10.18, 34.19], [1.23, 9.98, 33.27], [4.48, 8.02, 32.39], [1.98, 8.91, 31.83], [3.77, 9.08, 30.96], [2.99, 7.49, 30.1], [3.09, 10.12, 29.5], [1.29, 9.99, 28.72], [4.44, 7.96, 27.72], [2.12, 3.41, 41.12], [3.71, 3.82, 40.18], [3.02, 2.14, 39.33], [3.01, 4.81, 38.75], [1.25, 4.64, 37.88], [4.51, 2.69, 36.98], [2.0, 3.57, 36.45], [3.74, 3.77, 35.56], [2.96, 2.23, 34.63], [2.96, 4.88, 34.19], [1.23, 4.69, 33.27], [4.49, 2.73, 32.39], [2.0, 3.62, 31.85], [3.75, 3.77, 30.96], [3.0, 2.17, 30.14], [3.0, 4.79, 29.49], [1.19, 4.7, 28.64], [4.66, 2.51, 27.66], [4.62, 10.48, 41.12], [6.21, 0.28, 40.18], [5.52, 9.21, 39.33], [5.51, 1.27, 38.75], [3.76, 1.1, 37.88], [7.01, 9.77, 36.98], [4.5, 0.04, 36.45], [6.24, 0.23, 35.56], [5.46, 9.3, 34.63], [5.46, 1.34, 34.19], [3.73, 1.14, 33.27], [6.99, 9.79, 32.4], [4.49, 0.06, 31.84], [6.26, 0.22, 30.96], [5.55, 9.19, 30.11], [5.54, 1.28, 29.53], [3.74, 1.22, 28.7], [6.98, 9.94, 27.9], [4.62, 5.18, 41.12], [6.21, 5.58, 40.18], [5.52, 3.91, 39.33], [5.51, 6.57, 38.75], [3.76, 6.41, 37.88], [7.01, 4.46, 36.98], [4.5, 5.34, 36.45], [6.24, 5.53, 35.56], [5.46, 4.0, 34.63], [5.46, 6.64, 34.19], [3.73, 6.45, 33.27], [6.99, 4.5, 32.37], [4.49, 5.39, 31.82], [6.23, 5.55, 30.92], [5.5, 3.94, 30.07], [5.48, 6.56, 29.42], [3.63, 6.48, 28.68], [7.15, 4.24, 27.65]], "largest_force_eV_per_A": 0.084}, "notes_on_the_results": {"known_limit": "Against measurements of liquid metals on crystals with a gap, this method's works of separation did worse than predicting no change. They are those of ideal, clean faces, and can be many times the measured ones, above all on diamond, SiC and nitrides. Our DFT code often warns that a k-mesh, which is shifted off Γ, lacks the crystal's symmetry. For 107 bulk crystals with that warning, the HSE06 gaps were within 0.1 eV of VASP's. Its effect on the slabs is untested. ", "warnings": ["Bi₂Sn₂O₇'s bare levels, and so the dipole, are those of its partly filled plane, and may be far from a real surface's. So may the line-up, where the crystals hardly bond.", "The joined cell has rearranged, moving an atom of O in Bi₂Sn₂O₇ by 1.2 Å, and another search could end elsewhere."]}, "run_times": ["structure search with the learned potential PET-MAD and D3 (218 atoms): 775 s on 16 vCPUs (AMD EPYC).", "r²SCAN+rVV10 potentials and edges of a bulk crystal in our DFT code (22 atoms): 18 s on 16 vCPUs (AMD EPYC).", "HSE06 band edges of a bulk crystal in our DFT code (22 atoms): 12 s on 60 vCPUs (AMD EPYC).", "r²SCAN+rVV10 relaxation of a slab in our DFT code, 3 runs (108 to 218 atoms): 85 to 1,250 s each on 16 vCPUs (AMD EPYC, Intel Xeon).", "r²SCAN+rVV10 single point of a slab in our DFT code (218 atoms): 232 s on 60 vCPUs (AMD EPYC).", "r²SCAN+rVV10 single point of a slab in our DFT code, 2 runs (108 to 110 atoms): 138 to 270 s each on 16 vCPUs (Intel Xeon)."]}